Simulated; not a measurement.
{"what": "One N atom of 25 eV hits bare monoclinic HfO₂(-111), along the normal, as an ion from a plasma would", "aimed_at": "point 1 of an evenly scattered sequence", "series": "Other records change one of the energy, the projectile, the angle, the aim and the surface.", "method": "Born–Oppenheimer dynamics on r²SCAN forces from plane-wave PAW DFT in VASP, at a cutoff of 400 eV, with the PAW files O_GW_new, Hf_sv_GW and N_GW_new, the Γ point, Gaussian smearing of 0.08 eV and no dipole correction. Our script moved the atoms by velocity Verlet, with a varying time step. The slab was relaxed in r²SCAN, to forces of 0.03 eV/Å, and starts at rest, with no thermal or zero-point motion. The N arrives as a neutral atom with 25 eV far from the surface, and stands for an ion that has been neutralised on its way in. It starts spin-polarised, and the total spin is free to change. A lower spin is tried as it nears an atom, and is taken once it's the lower state, with the difference going into the projectile's motion. The atoms at the slab's back are on weak springs, with friction and a mass of at least 16 daltons, so that they take up the shock as a deep solid would. Atoms over 4.6 Å to the side of the first contact have a weaker friction, which takes up what would have spread sideways, unless the projectile has touched them or they're off their sites. Spin-polarised states are tried as atoms come loose. They're also tried every 70 steps while a bond is broken. From 153 fs on, up to 32 more trials come every four steps while a recoil of B, C, N, O, S, Se, Mo or W that has been torn from its bonds has no moment, or has come back with a high spin (when a lower one is tried), and up to 20 of them every ten steps while a bond is broken and there's no spin. A torn recoil counts as loose. If a trial's state is lower, and the atom or group that gains the moment is loose, that gets the difference back as motion, having been pulled back by too high a state. Otherwise the difference is lost. Whatever comes clear of the slab is taken out of the cell, and its energy is corrected for the rest of its way by calculating it and the slab apart. The run ends 60 fs after the last atom had 1 eV or was on its way out, or at a limit of time or steps. It goes on for up to 510 fs after the hardest collision while a halogen, or a projectile heavier than He, is driven in and most of the energy is potential, since it may then rebound. If a bond has changed, an atom other than H is over 2 Å from its place, or the slab has gained or lost an atom, it's then relaxed with its back held, which is a sudden quench.", "surface": "The slab was cut from the bulk crystal, with 3 trilayers, of which the lowest is held. Its back is bare and relaxed. For this impact it was thickened by 3.2 Å of its crystal. The cell is Hf₄₈O₉₆, over 131 Å², and 12.0 Å thick. Here only 27 atoms count as its back, and the rest are free.", "known_errors": "This is one trajectory, and no yield or mean. The first collision changes smoothly with the aim and the energy, but what leaves and what damage stays can change wholly with a shift of a few tenths of an Å, as a real surface's vibrations would bring. The surface is undamaged, where one under a plasma is soon disordered. The electrons stay in their ground state, so an ion's neutralisation energy and any heating of the electrons are left out. Along the part of its path that lies no more than 1 Å outside the slab, Lindhard and Scharff's formula puts the projectile's loss to them at 3.9 eV (16% of its energy), which is only a rough guide for so slow an atom, and ignores the slab's gap, which should lessen it. A real atom needs spin–orbit coupling to change its total spin, and so may well keep it through a collision in which this one loses it. The usual cells' sizes and frictions were tested with the learned potential NEP89 and a ZBL repulsion, on 780 impacts of Ar at 25 to 75 eV on 13 surfaces, against cells of about 800 to 1,500 atoms, which for the amorphous ones were wider but no deeper. The projectile's fate was the same in 97%, and the energy that it kept differed by a mean 0.4% of the impact's. Where either cell lost an atom off its top, both lost as many in about 70%. The counts of broken bonds differed by 28% of their mean. This sort of impact hasn't been checked against measurements.", "doubts": ["Some of these results are doubtful; see the notes after them."], "depths": "Depths count down from the host's top, which is the highest atom of its own elements in the slab at rest, outside any loose molecule, and are negative above that. Bonds are judged by distance.", "first_atoms_near_the_line_of_flight_in_r²SCAN": [{"atom": "O", "depth_Å": 1.17, "off_the_line_by_Å": 0.8, "bonded_to": "3 Hf", "its_shortest_bond_Å": 2.07, "Bader_charge_e": -1.32}, {"atom": "Hf", "depth_Å": 1.18, "off_the_line_by_Å": 1.59, "bonded_to": "6 O", "its_shortest_bond_Å": 2.0, "Bader_charge_e": 2.62}, {"atom": "O", "depth_Å": 3.14, "off_the_line_by_Å": 1.78, "bonded_to": "3 Hf", "its_shortest_bond_Å": 2.0, "Bader_charge_e": -1.28}, {"atom": "O", "depth_Å": 5.07, "off_the_line_by_Å": 0.73, "bonded_to": "4 Hf", "its_shortest_bond_Å": 2.14, "Bader_charge_e": -1.36}], "outcome_in_r²SCAN": "The N stays, and once relaxed lies 0.2 Å beneath the host's top, bonded to 3 Hf and 1 O (1.35 to 2.84 Å). Nothing leaves within 376 fs. Once relaxed, atoms of the slab that have moved by over 1 Å: 1 O (it began 0.6 Å beneath the host's top). The furthest move is 1.28 Å. Bonds between its remaining atoms that are broken: 1 Hf–O. New ones: none.", "the_trajectory_in_r²SCAN": {"fs": 376, "steps": 251, "the_projectile's_greatest_depth_Å": 3.09, "its_closest_approaches_Å": {"Hf": 1.56, "O": 1.03}, "falls_to_a_lower_electronic_state": ["0.02 eV at 12 fs, to a lower spin, of which 0.02 went back into motion"], "greatest_kinetic_energy_of_one_of_the_slab's_atoms_eV": {"O": {"in_the_trajectory": 7.41, "from_a_head-on_collision_of_two_free_atoms": 24.89}, "Hf": {"in_the_trajectory": 1.48, "from_a_head-on_collision_of_two_free_atoms": 6.75}}, "where_the_energy_is_at_the_end_eV": {"the_motion_of_all_that_left": 0.0, "the_motion_of_all_that_stayed": 9.22, "potential_energy": 7.35, "taken_up_by_friction": 9.01, "lost_by_the_total's_error": -0.57}, "some_steps": {"columns": ["fs", "the projectile's depth, Å", "its kinetic energy, eV", "its nearest atom, Å", "the slab's kinetic energy, eV", "the potential energy, eV"], "rows": [[0.5, -2.61, 25.04, "O 3.48", 0.0, -0.03], [3.9, -1.98, 25.07, "O 3.03", 0.0, -0.07], [7.3, -1.35, 25.05, "O 2.64", 0.0, -0.06], [10.7, -0.72, 24.5, "O 2.05", 0.01, 0.49], [14.1, -0.1, 24.16, "O 1.51", 0.03, 0.78], [18.1, 0.59, 15.62, "O 1.04", 1.14, 8.26], [18.6, 0.66, 13.86, "O 1.03", 1.98, 9.19], [23.1, 1.16, 11.07, "O 1.39", 8.22, 5.68], [64.1, 2.05, 4.24, "Hf 2.08", 6.29, 14.3], [130.4, -0.17, 0.92, "O 1.65", 11.6, 11.36], [230.6, -0.53, 0.39, "O 1.57", 11.24, 9.4], [373.3, 0.01, 0.62, "O 1.22", 8.51, 7.53]]}}, "the_hardest_collision": {"about": "The step with the greatest force on the projectile, before anything had left. Its potential energy counts from the slab at rest and the projectile far away, and is a single point in each method on r²SCAN's structures.", "fs": 18.6, "depth_Å": 0.66, "nearest_atom": "O", "distance_Å": 1.03, "r²SCAN_force_eV_per_Å": 37.6, "the_projectile's_kinetic_energy_eV": 13.86, "potential_energy_eV": {"r²SCAN": 9.19, "r²SCAN+rVV10": 9.06, "PBEsol": 8.04, "RPBE": 9.59}, "the_methods'_spread": "1.55 eV, which is 6% of the impact's energy"}, "afterwards": {"about": "The slab was relaxed in r²SCAN to forces of 0.06 eV/Å, which can leave a few tenths of an eV of strain. The lasting energy is that of this slab over the untouched slab's and the free projectile's. The other methods' are single points on r²SCAN's structures.", "lasting_energy_eV (negative is downhill)": {"r²SCAN": -1.62, "r²SCAN+rVV10": -1.72, "PBEsol": -2.48, "RPBE": -1.62}, "methods_on_its_sign": "they agree", "starting_places_with_no_like_atom_within_1_Å": "1 O", "net_moment_before_and_after_μB": [0.0, 1.0], "the_projectile's_place": "-2.16 0.81 -0.23", "the_furthest_moves_of_over_1_Å": ["O from -1.90 1.15 -0.56 to -2.24 2.06 0.27"]}, "starting_structure": {"about": "36 atoms at and beneath the first contact, relaxed in r²SCAN. All places are in Cartesian Å, with x and y from the aim, and z from the host's top. The line of flight crosses x = y = 0 at z = 2.00.", "cell": [[11.87, 0.0, 0.0], [-4.945, 11.033, 0.0], [0.0, 0.0, 26.0]], "r²SCAN_gap_on_these_k-points_eV": 4.42, "atoms": ["O 0.83 2.14 0.00", "O -2.49 -2.45 -0.44", "O 3.78 1.22 -0.44", "O -1.90 1.15 -0.56", "O 3.71 -2.53 -0.56", "Hf -0.69 3.01 -0.90", "Hf -1.35 -4.34 -0.90", "Hf 4.92 -0.66 -0.90", "O -0.06 -2.66 -0.96", "O 0.60 4.69 -0.96", "O 0.72 -0.34 -1.17", "Hf -1.30 -0.92 -1.18", "Hf 1.92 1.33 -1.43", "Hf -4.34 -2.35 -1.43", "Hf 1.85 -2.13 -1.48", "Hf -3.76 1.55 -1.48", "O -3.33 -0.46 -1.97", "O 2.93 3.22 -1.97", "O 2.27 -4.14 -1.97", "O 3.08 -0.56 -2.18", "O -2.53 3.12 -2.18", "O 0.24 2.26 -2.50", "O -0.42 -5.10 -2.50", "O -1.24 -1.28 -3.14", "O 1.46 -2.20 -3.54", "O -4.14 1.48 -3.54", "O 2.26 1.37 -3.76", "Hf -2.99 -0.39 -4.08", "O -1.72 1.22 -4.22", "Hf 2.77 -0.61 -4.30", "Hf -2.83 3.07 -4.30", "Hf 0.22 1.81 -4.49", "O -0.90 3.64 -4.62", "Hf -0.30 -2.14 -4.77", "O 0.70 -0.19 -5.07", "O -1.97 -1.20 -5.65"]}, "notes_on_the_results": {"doubts": ["The total energy rose by up to 0.58 eV (2% of the impact's energy)."]}, "run_times": ["r²SCAN relaxation in VASP (144 atoms): 2,528 s on 32 vCPUs (Intel Xeon).", "single points of a free atom or molecule in VASP, in several spin states (r²SCAN) (1 atoms): 36 s on 16 vCPUs (AMD EPYC).", "a leg of a r²SCAN trajectory in VASP, 7 runs (145 atoms): 2,642 to 7,870 s each on 32 vCPUs (AMD EPYC).", "r²SCAN relaxation in VASP, after an impact (145 atoms): 3,814 s on 32 vCPUs (AMD EPYC).", "single points in VASP (r²SCAN, r²SCAN+rVV10, PBEsol, RPBE), 3 runs (144 to 145 atoms): 724 to 1,194 s each on 32 vCPUs (AMD EPYC, Intel Xeon).", "single points of a free atom or molecule in VASP, in several spin states (r²SCAN, r²SCAN+rVV10, PBEsol, RPBE) (1 atoms): 65 s on 16 vCPUs (AMD EPYC).", "r²SCAN single point in VASP, with Bader's charges by critic2 (144 atoms): 340 s on 32 vCPUs (Intel Xeon)."]}